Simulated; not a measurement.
{"formula": "Ra3Sc4O9", "space_group": "R-3m", "property": "orbital make-up of the electronic states", "method": {"name": "r²SCAN, with Löwdin's projections of the states", "program": "our DFT code", "known_error": "In our tests on 61 crystals, our DFT code and VASP agreed within 0.05 eV on a centre and 1 point on a share nine times in ten, but another choice of orbitals often changes a share by 10 to 60% of itself, and typically moves a centre by 0.1 eV, or by 0.3 for an early metal's d and 0.7 for a metal's p."}, "notes": ["Our DFT code projects the states on free atoms' orbitals, made orthogonal by Löwdin's method, and our own script averages over energy, so counts and shares are approximate.", "A shell's centre is the mean energy of the middle 80% of its filled states, over all its element's atoms, and its marks are the means around their 10% and 90% points. Its count includes its share of the bonds, so a formally empty shell has one too.", "What a shell has below the lowest energy that is counted, as in the 2s bands of N, O and F, is left out, so its count can be short.", "Energies are from the valence-band top, and states are counted down to −12 eV. A shell may have gaps between its marks, so its centre is a mean and needn't be a level. Weight in a distant band can pull a mark far out, and the centre too.", "The shares of the highest filled and the lowest empty state are means over any states that are degenerate with them. Those within 0.3 eV can differ, since a flatter band nearby can outweigh that state.", "The rest of the states lies in shells that aren't named, such as most elements' outer s, or in no orbital, as between the atoms. Most metals' empty p shells aren't projected on, so their neighbours' counts and shares take in part of that weight.", "The empty d shell of Ra is projected on for the shares, and not for the counts.", "The d shells of Ra and Sc are wide enough to take in part of the neighbours' states, so their weight in the filled states can be too high.", "The values leave out spin–orbit coupling.", "The remaining notes are on the crystal's structure and ground state.", "Nearly all the compounds of Ra from which the hull is built are copies of like elements' compounds, so a missing competing phase is likelier than usual.", "The gap in r²SCAN is typically 20 to 30% too narrow, by our tests."], "structure": {"cell": {"a": 5.859, "c": 23.972}, "sites": [["Ra", "3a", 0, 0, 0], ["Ra", "6c", 0, 0, 0.4231], ["Sc", "6c", 0, 0, 0.1578], ["Sc", "6c", 0, 0, 0.2822], ["O", "9e", 0.5, 0, 0], ["O", "18h", 0.1605, 0.8395, 0.7774]], "relaxed_in": "r²SCAN", "starting_structure": "a guess, made by putting other elements into another crystal's structure, with its cell estimated from like compounds, by learned potentials and a fit to DFT's volumes"}, "values": {"filled_shells": {"Sc 3d": {"electrons_per_atom": 1.3, "centre_eV": -2.07, "lower_mark_eV": -3.7, "upper_mark_eV": -0.9}, "O 2p": {"electrons_per_atom": 5.1, "centre_eV": -1.51, "lower_mark_eV": -2.8, "upper_mark_eV": -0.4}}, "shares_within_0.3_eV_of_the_valence_band_top_percent": {"O 2p": 94, "Sc 3d": 2, "Ra 6d": 1, "the rest": 3}, "shares_within_0.3_eV_of_the_conduction_band_bottom_percent": {"Sc 3d": 68, "Ra 6d": 19, "O 2p": 6, "the rest": 8}, "shares_of_the_highest_filled_state_percent": {"O 2p": 99, "the rest": 1}, "shares_of_the_lowest_empty_state_percent": {"Sc 3d": 80, "O 2p": 4, "Ra 6d": 2, "the rest": 15}}, "ground_state": {"method": "r²SCAN", "program": "our DFT code", "energy_above_hull_meV_per_atom": 0, "magnetic_order": "none"}, "run_times": {"this_property": ["Our DFT code, r²SCAN single point with density of states, 2 runs (16 atoms, 5×5×5 k-mesh, 11×11×11 k-mesh for the density of states): 40 to 52 s each on 16 vCPUs (Intel Xeon).", "Of these, the runs added for the analysis of the shells (methods run: r²SCAN) used 11 vCPU-minutes.", "Of these, the runs added for the analysis of the band edges (methods run: r²SCAN) used 14 vCPU-minutes.", "A calculation may also rest on runs that weren't added for it."]}}